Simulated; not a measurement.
{"property": "cleavage with guests", "host": "Al", "host_structure": "fcc", "plane": "(1 1 1)", "guest": "Ga on Al sites", "coverage": "3.63 per nm², which is 1 in 4 of the plane's own cells", "series": ["The cleavage of fcc Al on (1 1 1), with guests on Al sites, 1 in 4 cells", "The cleavage of fcc Al on (1 1 1), with Ga on Al sites"], "definition": "The guests lie in an ordered sheet at the cut. The work of separation is the energy to part the crystal at a cut, per unit area, and so is the sum of the two new faces' energies. The rigid one moves the two sides apart with no atom relaxed, and the traction is its slope with the opening. The relaxed work's change for each guest is the guest's energy on the new face less that in the crystal, which is the segregation energy in Rice and Wang's theory of embrittlement. A negative one weakens the crystal. The number of guests is fixed, as in a fast fracture, and every cell is neutral. The relaxed work takes them from their lowest form in the crystal to their lowest on a face, and the rigid one parts the crystal as it has relaxed around them. The rigid values are those of one cut. The cut one layer further along, or one that leaves the guests on the other half, can be weaker. Other defects of the same atoms in the crystal, such as an interstitial guest beside a vacancy, weren't searched, and may be lower. The z axis is the plane's normal, so a slab's upper face is (1 1 1).", "method": "r²SCAN in VASP 6.6.1 (a patched build), on 28 sites that are 16.1 Å thick, in a cell of 5.64 × 5.64 Å at 60°, with about 12.5 Å of vacuum once they're apart. The learned potential PET-MAD ranked the plane's cuts, of which r²SCAN's lowest was taken, and searched the clean faces for a reconstruction in this cell. It then relaxed the guest from the faces' outermost Al sites, and from each sort of Al site in the crystal, in 22 relaxations. r²SCAN relaxed the lowest forms, and every value and structure here is DFT's. In the crystal the plane's lattice and the cell's lean were held, and its height relaxed on the coarser mesh, so the traction at no opening isn't quite zero. The guest was given no moment of its own in its relaxations. Proposed forms in which a layer peels off, or a whole dense plane of a clean face slides onto other sites, were left out, since in a metastable crystal they begin another phase. The slab's middle, with 4 of its atoms, was held as in the crystal. The rest was relaxed on 48 k-points, and the energy is on 121 k-points, with Methfessel–Paxton smearing of 0.4 eV and, where its faces differ, a dipole correction. A relaxation had that only if the slab has a gap and its two vacuum levels differ by over 1 eV. The closed cell has the same points in the plane, and its cut was opened by lengthening its third vector, with fewer points along that as it opens, which can move the curve's tail by up to 3% of the work. All values are from plane waves to 600 eV and the PAW datasets Al and Ga_h. Stresses were corrected for the basis's Pulay stress. The clean cells were run without spin. PBEsol, RPBE and r²SCAN+rVV10 repeated the key energies, and the traction at r²SCAN's peak, as single points on its structures, strained to their own lattices, but for r²SCAN+rVV10, which is on r²SCAN's. The other functionals had the starting moments of r²SCAN's magnetic states, and tried no others. Bader's charges are from critic2. Neighbours are listed out to 3.44 Å, or to 1.22 times the nearest one's distance if that is more, and gaps are those on the k-mesh. There is no spin–orbit coupling, zero-point motion or temperature.", "known_errors": "On the cases calculated so far, the main method missed its check against published measurements, most of them taken from abstracts or at second hand: against solutes' measured enthalpies of segregation to elements' surfaces, the sign was right in 63 of 69. The size was off by 85% (0.33 eV) at the median of 30, and typically 1.7 times the measured one, and the order was right in 87% of the pairs whose measurements differ by over 30%. In a few tests, a finer k-mesh, a thicker slab or single points in a second code, our DFT code, moved a guest's change in the relaxed work by about 0.01 eV, or under 1% of its cell's work. A harder search of 9 random cases moved none by over 0.01 eV. Those forms are included, but a face, or a guest on a site, may have a lower one too. The changes in the rigid work and the traction depend far more on the guest's form, and on how it lies to the cut: with N in AlN, two equally low forms give the first as 0.0 and −1.0 eV. ", "change_in_the_relaxed_work_eV_per_guest": {"r2SCAN": -0.26, "PBEsol": -0.2, "RPBE": -0.26, "r2SCAN+rVV10": -0.24}, "agreement_on_that_change": "The methods agree on the sign. They span 0.06 eV, or 25% of their mean size.", "change_in_the_relaxed_work_percent": {"r2SCAN": -8.1, "PBEsol": -6.0, "RPBE": -9.7, "r2SCAN+rVV10": -6.4}, "change_in_the_rigid_work_eV_per_guest": {"r2SCAN": -0.26, "PBEsol": -0.2, "RPBE": -0.25, "r2SCAN+rVV10": -0.24}, "change_in_the_peak_traction_percent": {"r2SCAN": -9.1, "PBEsol": -6.4, "RPBE": -9.4, "r2SCAN+rVV10": -8.4}, "agreement_on_the_traction's_change": "The methods agree on the sign. They span 3 percentage points, or 36% of their mean size.", "relaxed_work_of_separation_J_per_m2": {"with_guests": {"r2SCAN": 1.737, "PBEsol": 1.838, "RPBE": 1.368, "r2SCAN+rVV10": 2.06}, "clean": {"r2SCAN": 1.89, "PBEsol": 1.954, "RPBE": 1.514, "r2SCAN+rVV10": 2.2}}, "peak_traction_GPa": {"with_guests": {"r2SCAN": 12.4, "PBEsol": 11.4, "RPBE": 9.8, "r2SCAN+rVV10": 12.8}, "clean": {"r2SCAN": 13.6, "PBEsol": 12.1, "RPBE": 10.8, "r2SCAN+rVV10": 14.0}}, "cut": {"bonds_broken_in_the_cell": "12 Al–Al of 2.82 Å", "outermost_atoms": "4 Al on both faces", "gap_between_its_atomic_planes_ang": 2.3}, "perfect_crystal_r2SCAN": {"space_group": "Fm-3m (225)", "conventional_cell_to_which_the_indices_refer": {"a_ang": 3.988}, "atoms": [{"element": "Al", "neighbours_ang": "12 Al at 2.820", "bader_charge_e": 0.0}]}, "guest_in_the_crystal_r2SCAN": {"distance_from_the_cut's_middle_ang": 1.16, "neighbours_ang": "6 Al at 2.820, 6 Al at 2.832", "bader_charge_e": -0.89, "expansion_along_the_normal_ang": 0.02, "starts_on_the_coarser_mesh": [{"start": "one of the search's", "ended": "as the one given"}], "structure": {"cell_ang": [[5.64, 0.0, 0.0], [2.82, 4.884, 0.0], [-2.82, -1.628, 16.136]], "atoms_ang": ["Al 1.410 0.814 1.152", "Al 2.820 1.628 3.460", "Al 4.230 2.442 5.764", "Al 5.640 3.256 8.066", "Al 7.050 4.070 10.372", "Al 8.458 4.883 12.668", "Al 2.817 3.258 1.162", "Al 4.230 4.071 3.460", "Al 5.640 4.885 5.764", "Al 7.050 5.699 8.066", "Al 8.460 6.513 10.371", "Al 9.870 7.330 12.668", "Al 11.280 8.141 14.983", "Al 4.230 0.811 1.162", "Al 5.640 1.628 3.460", "Al 7.050 2.442 5.764", "Al 8.460 3.256 8.066", "Al 9.870 4.070 10.371", "Al 11.283 4.883 12.668", "Al 12.690 5.699 14.983", "Al 5.643 3.258 1.162", "Al 7.050 4.070 3.459", "Al 8.460 4.885 5.764", "Al 9.870 5.699 8.067", "Al 11.281 6.513 10.371", "Al 12.690 7.327 12.679", "Al 14.100 8.141 14.983", "Ga 9.870 5.699 14.983"]}}, "guest_on_a_face_r2SCAN": {"face": "upper", "height_over_the_host's_outermost_atom_ang": 0.06, "neighbours_ang": "6 Al at 2.821, 3 Al at 2.884", "bader_charge_e": -0.65, "work_function_eV": {"upper_face": 4.1, "lower_face": 4.08}, "starts_on_the_coarser_mesh": [{"start": "one of the search's", "ended": "as the one given"}], "structure": {"cell_ang": [[5.64, 0.0, 0.0], [2.82, 4.884, 0.0], [0.0, 0.0, 26.3]], "atoms_ang": ["Al 1.407 0.804 6.203", "Al 2.816 1.622 8.534", "Al 4.227 2.438 10.839", "Al 5.637 3.256 13.158", "Al 7.047 4.074 15.479", "Al 8.458 4.893 17.786", "Al 2.816 3.246 6.203", "Al 4.227 4.064 8.534", "Al 5.637 4.880 10.838", "Al 7.047 5.699 13.158", "Al 8.456 6.516 15.477", "Al 9.867 7.332 17.786", "Al 11.275 8.155 20.111", "Al 4.227 0.803 6.203", "Al 5.637 1.622 8.534", "Al 7.047 2.438 10.838", "Al 8.457 3.256 13.158", "Al 9.867 4.073 15.477", "Al 11.275 4.893 17.786", "Al 12.687 5.711 20.111", "Al 5.637 3.246 6.203", "Al 7.047 4.064 8.532", "Al 8.456 4.880 10.838", "Al 9.867 5.699 13.158", "Al 11.277 6.516 15.477", "Al 12.687 7.334 17.780", "Al 14.098 8.155 20.111", "Ga 9.867 5.714 20.167"]}}, "clean_slab_r2SCAN": {"work_function_eV": 4.08, "largest_move_from_the_crystal's_sites_ang": 0.04}, "rigid_opening_with_guests_r2SCAN": {"columns": ["opening_ang", "energy_J_per_m2", "traction_GPa"], "rows": ["0 | 0.0 | 0.35", "0.25 | 0.158 | 10.3", "0.45 | 0.391 | 12.4", "0.65 | 0.633 | 11.6", "0.9 | 0.895 | 9.36", "1.4 | 1.262 | 5.38", "2.2 | 1.55 | 2.3", "apart | 1.741 | –"]}, "rigid_opening_clean_r2SCAN": {"columns": ["opening_ang", "energy_J_per_m2", "traction_GPa"], "rows": ["0 | 0.0 | 0.33", "0.25 | 0.172 | 11.3", "0.45 | 0.427 | 13.6", "0.65 | 0.695 | 12.9", "0.9 | 0.986 | 10.3", "1.4 | 1.387 | 5.84", "2.2 | 1.692 | 2.41", "apart | 1.893 | –"]}, "run_times": ["r²SCAN relaxation of the crystal, in VASP (1 atoms): 97 s on 16 vCPUs (AMD EPYC).", "a search of cuts and their faces on the learned potential PET-MAD (7 atoms): 77 s on 16 vCPUs (AMD EPYC).", "r²SCAN relaxation of a slab, in VASP (7 atoms): 46 s on 16 vCPUs (AMD EPYC).", "r²SCAN relaxation of a slab, from a shake, in VASP (7 atoms): 198 s on 16 vCPUs (AMD EPYC).", "a search of faces in a wider cell on the learned potential PET-MAD (28 atoms): 206 s on 16 vCPUs (AMD EPYC).", "r²SCAN relaxation of a slab, in VASP, 2 runs (28 atoms): 111 to 307 s each on 32 vCPUs (AMD EPYC).", "r²SCAN relaxation of a slab, from a shake, in VASP (28 atoms): 769 s on 32 vCPUs (AMD EPYC).", "a search of a guest's sites on the learned potential PET-MAD (28 atoms): 69 s on 16 vCPUs (AMD EPYC).", "r²SCAN single point of the closed cell, in VASP, 3 runs (28 atoms): 97 to 623 s each on 32 vCPUs (AMD EPYC, Intel Xeon).", "r²SCAN single point of a slab, in VASP, 4 runs (28 atoms): 180 to 528 s each on 32 vCPUs (AMD EPYC, Intel Xeon).", "r²SCAN single point of a partly opened cut, in VASP, 12 runs (28 atoms): 197 to 699 s each on 32 vCPUs (AMD EPYC, Intel Xeon).", "PBEsol relaxation of the crystal, in VASP (1 atoms): 20 s on 16 vCPUs (AMD EPYC).", "PBEsol single point of the closed cell, in VASP, 2 runs (28 atoms): 111 to 165 s each on 32 vCPUs (AMD EPYC).", "PBEsol single point of a slab, in VASP, 4 runs (28 atoms): 73 to 210 s each on 32 vCPUs (AMD EPYC, Intel Xeon).", "PBEsol single point of a partly opened cut, in VASP, 2 runs (28 atoms): 100 to 153 s each on 32 vCPUs (AMD EPYC).", "RPBE relaxation of the crystal, in VASP (1 atoms): 23 s on 16 vCPUs (AMD EPYC).", "RPBE single point of the closed cell, in VASP, 2 runs (28 atoms): 101 to 140 s each on 32 vCPUs (AMD EPYC, Intel Xeon).", "RPBE single point of a slab, in VASP, 4 runs (28 atoms): 60 to 210 s each on 32 vCPUs (AMD EPYC).", "RPBE single point of a partly opened cut, in VASP, 2 runs (28 atoms): 137 to 197 s each on 32 vCPUs (AMD EPYC).", "r²SCAN+rVV10 single point of the closed cell, in VASP, 2 runs (28 atoms): 144 to 318 s each on 32 vCPUs (Intel Xeon).", "r²SCAN+rVV10 single point of a slab, in VASP, 4 runs (28 atoms): 183 to 856 s each on 32 vCPUs (AMD EPYC, Intel Xeon).", "r²SCAN+rVV10 single point of a partly opened cut, in VASP, 2 runs (28 atoms): 297 to 382 s each on 32 vCPUs (AMD EPYC).", "r²SCAN relaxation of the crystal with its guest, in VASP (28 atoms): 262 s on 32 vCPUs (AMD EPYC)."]}